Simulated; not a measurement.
{"reaction": "Si(CH3)4 + GeH4 → SiH(CH3)3 + GeH3CH3", "what": "Exchange of ligands in the gas: CH3 on Si changes places with H on the Ge of GeH4.", "about": "One reaction of two uncharged molecules in the gas. The first is a precursor for atomic layer or chemical vapour deposition, a fragment of one or the product of its earlier exchanges, and the other a co-reactant, etchant, by-product or radical that it may meet. Such reactions run where doses overlap, and are only analogues of those on a surface. The reaction was listed by rule, so the same pair may react faster in another way, and its molecules may never have been made. Each is taken as a monomer, though some, such as BH3 and many of Al's, dimerise. Formulas show which atoms are joined, and no multiple bonds.", "method": {"program": "PySCF 2.15.1, in Gaussian basis sets with density fitting. Elements beyond Kr have scalar-relativistic core potentials, and lighter ones no relativity.", "search": "The learned potential OrbMol-v2 searched each molecule's shapes, conformers and spins. It sought the path from random guesses with the bonds half made, and by drawing the free molecules together, and followed each saddle down on both sides. Isomers of one complex are taken to interconvert freely.", "structures": "The lowest few forms of each molecule and the lowest path's saddles were relaxed in ωB97X-D3(BJ), in def2-TZVP with def2-SVP on C and H. So were that path's intermediates, and the reactants' complex and the deepest one where the potential binds them by over 34 kJ/mol, in one whole spin. That functional also gave the harmonic vibrations (by finite differences), the dipoles, the Mayer bond orders and the Hirshfeld charges, whose free atoms are spherical, spin-restricted Hartree–Fock ones.", "energies": "Single points on those structures in def2-TZVPD, with no counterpoise correction. ωB97M-V is the main method, and each molecule has the spin that is lowest in it. Open shells are unrestricted, and so is a singlet saddle, pair's complex or molecule with a partly filled d shell, where ωB97X-D3(BJ) finds that lower. Those states were tested for stability only in that functional, from which the others start. The d⁰ molecules of Cr, Ru and Os were tested too, unless a doubt says otherwise, but are taken as open shells only where all four functionals prefer that by 8 kJ/mol or more, since exact exchange favours it. Other singlet molecules are restricted and untested. r²SCAN has no exact exchange, and usually puts barriers too low. Spin–orbit coupling is left out, but for the levels of free O, OH and halogen atoms, which are from separate first-order PBE0 runs in our DFT code.", "CCSD(T)": "On restricted Hartree–Fock orbitals with a frozen core, in def2-TZVPP, plus MP2's change on going to def2-QZVPP. It isn't extrapolated to a complete basis. Transition metals' outer s and p shells, and the d shells of Ga to Br and In to I, are correlated in these valence bases with no counterpoise correction, which overbinds their saddles and complexes (by up to 26 kJ/mol, or 39%, in a few tests in MP2).", "thermal_terms": "Ideal gases at 1 bar, of rigid rotors with unscaled harmonic vibrations, each in one conformer. The entropy of modes under about 100 cm⁻¹ is damped by Grimme's formula. All the methods share these terms.", "rates": "Transition-state theory from the free reactants over each saddle, with Eckart's tunnelling. That is in series with their meeting, as hard spheres 5 Å across, and with the products' parting, by detailed balance with such a meeting (or for a single product, with its falling apart at kT/h). They're forward rates, in the limit of high pressure, with any complex in a steady state. An error of 10 kJ/mol changes one eightfold at 300 °C. The shared entropies' error can be tenfold too, and isn't in the spread."}, "known_errors": ["Against measurements on small molecules, ωB97M-V missed three of our five marks. Its reaction enthalpies are off by 7 kJ/mol on average (8%) in 27 cases with no transition metal, which passed, and by 20 (24%) in 14 with one, which missed. Its 16 rates of abstraction are off threefold on average, which passed. Its 12 other rates are off twentyfold, and their changes between like cases by 106%, which missed. The worst are its only two of transition metals: Ti(NMe2)4 with NH3 is ten million times too slow, for no known reason, and Fe(CO)4 with H2, which changes spin, 20,000 times too fast. Its 20 activation energies are off by 7 kJ/mol (42%), which missed. In that order CCSD(T), which lacks that Ti case, is off by 6%, 16%, elevenfold, eightfold and 21%. Four more cases have no calculated rate. Nearly all the rates are of silanes and germanes, and none is of Mo, W, Ru, Rh or Ir, nor of an exchange between centres, a silylation, an addition to an oxo or a transfer of O.", "In 47 random cases with a rate, most of them small, a separate search from other random starts gave one over ten times higher in 1 (2%), by 300,000 times, and over ten times lower in 2.", "DFT refines only the potential's lowest saddle for a stage, unless that fails. "], "molecules": {"Si(CH3)4": {"spin": "singlet", "reacting_bonds": ["Si–C 1.88 Å, order 1.12"], "charges_e": ["Si +0.39"], "dipole_D": 0.0, "symmetry_number": 12}, "GeH4": {"spin": "singlet", "reacting_bonds": ["Ge–H 1.53 Å, order 0.96"], "charges_e": ["Ge +0.24"], "dipole_D": 0.0, "symmetry_number": 12}, "SiH(CH3)3": {"spin": "singlet", "reacting_bonds": ["Si–H 1.49 Å, order 0.94"], "charges_e": ["Si +0.36"], "dipole_D": 0.64, "symmetry_number": 3}, "GeH3CH3": {"spin": "singlet", "reacting_bonds": ["Ge–C 1.95 Å, order 1.06"], "charges_e": ["Ge +0.28"], "dipole_D": 0.73, "symmetry_number": 3}}, "reaction_enthalpy_at_298_K_kJ_mol": {"ωB97M-V": 20.1, "PW6B95-D3(BJ)": 17.4, "PBE0-D3(BJ)": 18.8, "r²SCAN-D4": 20.2, "CCSD(T)": 16.2, "range": "4.0 kJ/mol, 22% of their mean size", "signs": "agree"}, "of_which_zero_point_kJ_mol": 3.6, "reaction_entropy_at_298_K_J_mol_K": 28.3, "ωB97M-V_reaction_free_energy_at_1_bar_kJ_mol": {"100 °C": 9.5, "200 °C": 6.8, "300 °C": 4.1, "400 °C": 1.4}, "paths": [{"whole_spin": "singlet", "tries": 128, "path": "The lowest found. A lower one may exist.", "stages": [{"saddle_between": "the reactants' complex and the products' complex, by descents on the potential, whose saddle is like this one", "imaginary_mode_cm-1": "444i", "enthalpy_over_the_free_reactants_at_298_K_kJ_mol": {"ωB97M-V": 338.6, "PW6B95-D3(BJ)": 327.7, "PBE0-D3(BJ)": 325.3, "r²SCAN-D4": 328.5, "CCSD(T)": 341.2, "range": "15.9 kJ/mol, 5% of their mean size", "signs": "agree"}, "of_which_zero_point_kJ_mol": 6.8, "entropy_at_298_K_J_mol_K": -131.9, "parting": ["Si–C 2.37 Å, order 0.45", "Ge–H 1.68 Å, order 0.43"], "forming": ["Si–H 1.63 Å, order 0.45", "Ge–C 2.35 Å, order 0.45"], "other_bonds_between_the_two": ["Si–Ge 2.72 Å, order 0.32"], "charge_on_the_first_reactants_atoms_e": -0.07, "structure_Å": "C 0.00 0.00 0.00; H 1.06 -0.17 -0.25; H -0.18 1.09 -0.05; H -0.16 -0.31 1.05; Si -1.17 -0.93 -1.20; C -0.60 -0.17 -2.82; H -1.14 -0.51 -3.71; H -0.69 0.92 -2.72; H 0.47 -0.38 -2.95; C -2.37 -2.54 -2.44; H -2.20 -3.18 -3.32; H -2.86 -1.65 -2.86; H -3.12 -3.05 -1.81; C -2.83 -0.63 -0.39; H -3.07 -1.47 0.28; H -3.66 -0.54 -1.10; H -2.78 0.28 0.23; Ge -0.35 -3.47 -1.69; H -1.29 -4.67 -1.53; H 0.28 -3.12 -3.04; H -0.43 -2.23 -0.56; H 0.90 -3.90 -0.83"}]}], "rates": {"°C": [100, 200, 300, 400], "log10_rate_constant_cm3_per_molecule_and_s": {"ωB97M-V": [-60.7, -50.6, -44.0, -39.3], "PW6B95-D3(BJ)": [-59.2, -49.4, -43.0, -38.5], "PBE0-D3(BJ)": [-58.9, -49.1, -42.8, -38.3], "r²SCAN-D4": [-59.3, -49.5, -43.1, -38.5], "CCSD(T)": [-61.1, -50.9, -44.2, -39.5], "range": [2.2, 1.8, 1.4, 1.2]}, "ωB97M-V_log10_chance_per_collision": [-51.3, -41.2, -34.6, -30.0], "ωB97M-V_limited_at_300_°C_by": "a saddle", "ωB97M-V_tunnelling_factor_at_the_highest_saddle": [1.1, 1.1, 1.1, 1.0]}, "run_times": ["search over shapes, conformers and spins, with the learned potential OrbMol-v2, 4 runs (5 to 17 atoms): 10 to 30 s each on 4 vCPUs (AMD EPYC, Intel Xeon).", "ωB97X-D3(BJ) relaxations and vibrations, and single points in four functionals, in PySCF (17 atoms): 282 s on 8 vCPUs (AMD EPYC).", "ωB97X-D3(BJ) relaxations and vibrations, and single points in four functionals, in PySCF, 3 runs (5 to 14 atoms): 24 to 213 s each on 4 vCPUs (AMD EPYC, Intel Xeon).", "search for a reaction's path, with the learned potential OrbMol-v2, 2 runs (22 atoms): 416 to 721 s each on 16 vCPUs (AMD EPYC, Intel Xeon).", "ωB97X-D3(BJ) saddle search and vibrations, and single points in four functionals, in PySCF (22 atoms): 915 s on 8 vCPUs (AMD EPYC).", "CCSD(T) in a triple-zeta basis, and MP2 in that and a quadruple-zeta one, in PySCF (22 atoms): 5,931 s on 32 vCPUs (Intel Xeon).", "CCSD(T) in a triple-zeta basis, and MP2 in that and a quadruple-zeta one, in PySCF (17 atoms): 1,135 s on 16 vCPUs (AMD EPYC).", "CCSD(T) in a triple-zeta basis, and MP2 in that and a quadruple-zeta one, in PySCF, 2 runs (5 to 8 atoms): 44 to 70 s each on 4 vCPUs (AMD EPYC, Intel Xeon).", "CCSD(T) in a triple-zeta basis, and MP2 in that and a quadruple-zeta one, in PySCF (14 atoms): 525 s on 8 vCPUs (Intel Xeon)."]}